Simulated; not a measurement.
{"material": "I4₁/amd ZrSiO₄(110) on R-3m LiRhO₂(10-14)", "family": "junctions of semiconductors and insulators", "design": {"substrate": "LiRhO2", "film": "ZrSiO4", "fit": 1}, "method": "One abrupt interface between two stoichiometric slabs in vacuum, at 0 K, with the film strained to the substrate. Indices are on the axes of each space group's standard setting. Each crystal was relaxed beforehand in r²SCAN+rVV10 in VASP. The learned potential PET-MAD ranked its faces and endings, and with D3 chose the arrangement, and but for magnetic metals and some other magnets set the film's thinning and inner displacements and each slab's far face, which DFT holds as they are. r²SCAN+rVV10 in our DFT code (PAW, 480 eV, dipole correction) relaxed up to 6 Å on each side of the interface, and the same atoms of each slab alone, for up to three pairs of endings. The values are those of the pair with the highest work of separation less the cost of its two cuts, which is the potential's less what the bare slabs gain in DFT. Band edges are those of the unstrained bulk crystals in HSE06, plus any spin–orbit shift from r²SCAN in VASP, lined up by the atoms' potentials in each slab's middle, and followed to the interface along any field there.", "check_against_measurements": {"summary": "The valence offsets were compared with published measurements on 103 pairs, whatever face was measured, and the conduction offsets on 40, many of them derived from measured gaps. They were 0.91 and 0.93 eV off (root mean square). Half of the valence offsets were within 0.38 eV, but 19 missed by over 1 eV, and the worst by 3.9 eV. Sorted afterwards, those with a face that is said to be made neutral by a partly filled plane, or with a warning of a field, did no better than predicting no change, and those with a gap of over 6 eV were about 1.2 eV off. The work and the dipole are unchecked. About a fifth of the library was added after this comparison: most of its magnets, ordered alloys and semimetals, every crystal of over 24 atoms, and those with Pr, Nd or a noble gas.", "properties": {"valence offset": {"bar": "missed, with a mean error in a change of 0.92 eV, against a bar of 0.35 and 1.76 for predicting no change", "least_change_taken_as_resolved": "0.95 eV"}, "conduction offset": {"bar": "missed, with a mean error in a change of 0.70 eV, against a bar of 0.35 and 1.42 for predicting no change", "least_change_taken_as_resolved": "0.95 eV"}}}, "known_limit": "Our DFT code often warns that a k-mesh, which is shifted off Γ, lacks the crystal's symmetry. For 107 bulk crystals with that warning, the HSE06 gaps were within 0.1 eV of VASP's. Its effect on the slabs is untested.", "warnings": ["Nothing tests how far the two crystals would react in time, or whether this interface could be grown. Other faces, endings or oxygen contents can give very different values."], "substrate": {"formula": "LiRhO2", "space_group": "R-3m", "lattice_lengths_A": [3.034, 3.034, 13.973], "face": "(10-14)", "cells_in_the_ending": 1, "outer_planes_before_relaxing": "LiRhO₂, LiRhO₂ at 2.1 Å", "on_the_relaxed_bare_face": "each element's outermost atom lies at a depth of 0.0 Å for Rh, 0.0 Å for O and 0.1 Å for Li", "hse06_gap_eV": 3.38, "r2scan_rvv10_gap_without_spin_orbit_coupling_eV": 1.85, "spin_orbit_coupling_included": true, "bare_ionisation_energy_eV": 5.53, "bare_electron_affinity_eV": 2.15}, "film": {"formula": "ZrSiO4", "space_group": "I4_1/amd", "lattice_lengths_A": [6.605, 6.605, 5.99], "face": "(110)", "cells_in_the_ending": 1, "outer_planes_before_relaxing": "O₂, ZrSi at 0.9 Å, O₂ at 1.7 Å, O₂ at 2.3 Å", "on_the_relaxed_bare_face": "each element's outermost atom lies at a depth of 0.0 Å for O, 0.8 Å for Si and 1.0 Å for Zr", "note": "The lattice lengths are the unstrained crystal's, and the bare levels the strained film's.", "hse06_gap_eV": 6.49, "r2scan_rvv10_gap_without_spin_orbit_coupling_eV": 5.27, "spin_orbit_coupling_included": true, "bare_ionisation_energy_eV": 9.33, "bare_electron_affinity_eV": 2.84}, "fit": "2 cells of ZrSiO₄(110) on 3 of LiRhO₂(10-14), with [001] along [20-2-1], in 53.1 Å² and 204 atoms; the film is strained by −2.5% and −2.7% in the plane and +3.2% along its normal", "values": {"valence_offset_eV": -2.96, "conduction_offset_eV": 0.14, "work_of_separation_J_per_m2": 1.04, "shortest_distance_across_A": 2.02, "interface_dipole_eV": 0.83, "alignment": "between types I and II, as the two conduction edges are nearly level"}, "standard_errors": {}, "definitions": {"valence_offset_eV": "The film's valence edge less the substrate's.", "conduction_offset_eV": "The film's conduction edge less the substrate's.", "work_of_separation_J_per_m2": "The energy to part the interface into two relaxed slabs, with the film still strained.", "shortest_distance_across_A": "The shortest distance between an atom of the substrate and one of the film.", "interface_dipole_eV": "How far joining raises the film's levels against the substrate's, from where a common vacuum level puts them."}, "search": ["the learned potential PET-MAD, with D3's dispersion, relaxed 32 placings, and has a work of separation of 1.19 J/m² for this one", "LiRhO₂ ends, before relaxing and in one cell of its face, in LiRhO₂, LiRhO₂ at 2.1 Å", "ZrSiO₄ ends, before relaxing and in one cell of its face, in O₂, ZrSi at 0.9 Å, O₂ at 1.7 Å, O₂ at 2.3 Å"], "other_endings": [], "bonding": "shortest distance across 2.02 Å (O–Li, the film's atom first); contacts within 1.17 times their covalent radii and 0.7 Å of both atoms' shortest: O–Li 3.8 per nm² at 2.02–2.27 Å, O–Rh 3.8 per nm² at 2.05–2.08 Å, Zr–O 1.9 per nm² at 2.15 Å", "structure": {"cell_A": [[0.0, 5.828, 0.0], [-9.103, 0.0, 0.0], [0.0, 0.0, 51.2]], "symbols": "O Li Rh O O Li Rh O O Li Rh O O Li Rh O O Li Rh O O Li Rh O O Li Rh O O Li Rh O O Li Rh O O Li Rh O O Li Rh O O Li Rh O O Li Rh O O Li Rh O O Li Rh O O Li Rh O O Li Rh O O Li Rh O O Li Rh O O Li Rh O O Li Rh O O Li Rh O O Li Rh O O Li Rh O O Li Rh O O Li Rh O O Li Rh O O O Zr Si O O O O Zr Si O O O O Zr Si O O O O Zr Si O O O O Zr Si O O O O Zr Si O O O O Zr Si O O O O Zr Si O O O O Zr Si O O O O Zr Si O O O O Zr Si O O O O Zr Si O O O O Zr Si O O O O Zr Si O O O O Zr Si O O O O Zr Si O O", "substrate_atoms": 108, "positions_from_the_learned_potential_A": [[-4.56, 0.59, 6.89], [-3.04, 4.98, 6.89], [-3.04, 1.93, 6.85], [-4.56, 3.36, 6.91], [-3.03, 2.12, 8.82], [-4.56, 0.56, 8.89], [-4.55, 3.5, 8.95], [-3.03, 4.88, 9.01], [-4.55, 3.7, 11.04], [-3.05, 2.2, 11.11], [-3.03, 5.09, 11.05], [-4.55, 0.66, 11.08], [-3.03, 5.28, 13.09], [-4.55, 3.76, 13.14], [-4.55, 0.84, 13.14], [-3.03, 2.24, 13.19], [-4.55, 1.03, 15.19], [-3.03, 5.34, 15.24], [-3.03, 2.42, 15.24], [-4.55, 3.82, 15.29], [-3.03, 2.61, 17.29], [-4.55, 1.09, 17.34], [-4.55, 4.0, 17.34], [-3.03, 5.4, 17.39], [-4.55, 4.18, 19.39], [-3.04, 2.65, 19.44], [-3.04, 5.58, 19.43], [-4.55, 1.15, 19.44], [-3.07, 5.76, 21.47], [-4.6, 4.22, 21.47], [-4.55, 1.34, 21.54], [-3.04, 2.75, 21.66], [-4.52, 1.44, 23.54], [-6.52, 5.74, 24.26], [-6.08, 2.84, 23.72], [-4.54, 4.17, 24.25], [-1.52, 0.59, 6.89], [-0.0, 4.98, 6.89], [-0.0, 1.93, 6.85], [-1.52, 3.36, 6.91], [-0.0, 2.12, 8.82], [-1.53, 0.56, 8.89], [-1.52, 3.5, 8.95], [-9.1, 4.88, 9.01], [-1.52, 3.7, 11.04], [-0.01, 2.2, 11.11], [-9.1, 5.09, 11.05], [-1.52, 0.66, 11.08], [-0.0, 5.28, 13.09], [-1.52, 3.76, 13.14], [-1.52, 0.84, 13.14], [-0.0, 2.24, 13.19], [-1.52, 1.03, 15.19], [-0.0, 5.34, 15.24], [-0.0, 2.42, 15.24], [-1.52, 3.82, 15.29], [-0.0, 2.61, 17.29], [-1.52, 1.09, 17.34], [-1.52, 4.0, 17.34], [0.0, 5.4, 17.39], [-1.52, 4.19, 19.39], [-0.01, 2.68, 19.47], [-9.1, 5.58, 19.43], [-1.52, 1.14, 19.44], [-9.08, 5.8, 21.47], [-1.6, 4.21, 21.59], [-1.52, 1.33, 21.52], [-9.09, 2.7, 21.6], [-1.55, 1.43, 23.54], [-3.01, 5.64, 23.49], [-3.05, 2.79, 23.73], [-1.56, 4.25, 23.55], [-7.59, 0.59, 6.89], [-6.07, 4.98, 6.89], [-6.07, 1.93, 6.85], [-7.59, 3.36, 6.91], [-6.07, 2.12, 8.82], [-7.6, 0.56, 8.89], [-7.59, 3.5, 8.95], [-6.07, 4.88, 9.01], [-7.58, 3.7, 11.04], [-6.08, 2.2, 11.11], [-6.07, 5.09, 11.05], [-7.58, 0.66, 11.08], [-6.07, 5.28, 13.09], [-7.59, 3.76, 13.14], [-7.59, 0.84, 13.14], [-6.07, 2.24, 13.19], [-7.59, 1.03, 15.19], [-6.07, 5.34, 15.24], [-6.07, 2.42, 15.24], [-7.59, 3.82, 15.29], [-6.07, 2.61, 17.29], [-7.59, 1.09, 17.34], [-7.59, 4.0, 17.34], [-6.07, 5.4, 17.39], [-7.58, 4.18, 19.39], [-6.09, 2.62, 19.35], [-6.06, 5.58, 19.43], [-7.57, 1.14, 19.45], [-6.04, 5.76, 21.46], [-7.54, 4.28, 21.61], [-7.56, 1.33, 21.53], [-6.03, 2.73, 21.7], [-7.59, 1.51, 23.54], [-0.06, 5.6, 23.56], [-0.06, 2.88, 23.6], [-7.59, 4.17, 23.54], [-2.63, 4.53, 44.35], [-5.94, 4.17, 44.35], [-6.56, 5.8, 43.29], [-6.56, 2.89, 43.55], [-1.05, 4.85, 42.58], [-7.51, 3.85, 42.58], [-0.61, 2.48, 41.82], [-7.95, 0.39, 41.82], [-8.83, 4.35, 41.0], [-4.28, 4.35, 40.96], [-7.98, 2.48, 40.09], [-0.58, 0.38, 40.09], [-7.41, 4.76, 39.46], [-1.16, 3.94, 39.46], [-6.56, 2.89, 38.57], [-6.56, 5.81, 38.57], [-5.72, 4.76, 37.68], [-2.85, 3.94, 37.68], [-0.57, 5.4, 37.05], [-7.99, 3.3, 37.05], [-4.28, 4.35, 36.16], [-8.83, 4.35, 36.16], [-7.99, 5.4, 35.28], [-0.57, 3.3, 35.27], [-2.85, 4.76, 34.64], [-5.71, 3.94, 34.63], [-2.0, 2.89, 33.75], [-6.56, 2.89, 33.75], [-1.17, 4.76, 32.86], [-7.4, 3.94, 32.86], [-0.57, 2.48, 32.22], [-7.99, 0.39, 32.23], [-8.83, 4.35, 31.34], [-4.28, 4.35, 31.34], [-7.99, 2.47, 30.43], [-0.58, 0.39, 30.43], [-7.4, 4.77, 29.78], [-1.17, 3.92, 29.8], [-6.52, 2.92, 28.94], [-6.52, 5.8, 28.92], [-5.66, 4.75, 28.06], [-2.89, 3.93, 28.04], [-0.64, 5.33, 27.38], [-7.87, 3.38, 27.32], [-8.83, 1.44, 26.68], [-8.82, 4.38, 26.43], [-8.23, 5.63, 25.57], [-0.39, 3.12, 25.62], [-7.18, 1.61, 44.35], [-1.38, 1.25, 44.35], [-2.01, 2.89, 43.29], [-2.01, 5.81, 43.55], [-5.6, 1.93, 42.58], [-2.96, 0.93, 42.58], [-5.17, 5.39, 41.82], [-3.4, 3.31, 41.82], [-4.28, 1.43, 41.0], [-8.83, 1.43, 40.96], [-3.43, 5.4, 40.09], [-5.13, 3.3, 40.09], [-2.85, 1.85, 39.46], [-5.71, 1.02, 39.46], [-2.0, 5.81, 38.57], [-2.01, 2.89, 38.57], [-1.17, 1.84, 37.68], [-7.4, 1.03, 37.68], [-5.12, 2.48, 37.05], [-3.44, 0.39, 37.05], [-8.83, 1.43, 36.16], [-4.28, 1.43, 36.16], [-3.44, 2.48, 35.28], [-5.12, 0.38, 35.27], [-7.4, 1.84, 34.64], [-1.16, 1.03, 34.63], [-6.56, 5.81, 33.75], [-2.01, 5.81, 33.75], [-5.72, 1.84, 32.86], [-2.85, 1.03, 32.86], [-5.12, 5.4, 32.22], [-3.44, 3.3, 32.23], [-4.28, 1.43, 31.34], [-8.83, 1.43, 31.34], [-3.44, 5.39, 30.44], [-5.13, 3.31, 30.44], [-2.89, 1.83, 29.76], [-5.68, 1.04, 29.76], [-2.03, 5.78, 28.94], [-2.04, 2.9, 28.92], [-1.15, 1.84, 28.07], [-7.39, 1.03, 28.04], [-5.19, 2.51, 27.25], [-3.36, 0.36, 27.29], [-4.3, 4.35, 26.46], [-4.29, 1.41, 26.44], [-3.3, 2.51, 25.74], [-5.23, 0.3, 25.75]], "relaxed_positions_A": [[-4.56, 0.59, 6.89], [-3.04, 4.98, 6.89], [-3.04, 1.93, 6.85], [-4.56, 3.36, 6.91], [-3.03, 2.12, 8.82], [-4.56, 0.56, 8.89], [-4.55, 3.5, 8.95], [-3.03, 4.88, 9.01], [-4.55, 3.7, 11.04], [-3.05, 2.2, 11.11], [-3.03, 5.09, 11.05], [-4.55, 0.66, 11.08], [-3.03, 5.28, 13.09], [-4.55, 3.76, 13.14], [-4.55, 0.84, 13.14], [-3.03, 2.24, 13.19], [-4.55, 1.03, 15.19], [-3.03, 5.34, 15.24], [-3.03, 2.42, 15.24], [-4.55, 3.82, 15.29], [-3.03, 2.61, 17.29], [-4.55, 1.09, 17.34], [-4.55, 4.0, 17.34], [-3.03, 5.4, 17.39], [-4.56, 4.18, 19.39], [-3.03, 2.64, 19.41], [-3.04, 5.59, 19.44], [-4.56, 1.15, 19.48], [-3.07, 5.78, 21.48], [-4.56, 4.19, 21.42], [-4.57, 1.34, 21.58], [-3.06, 2.77, 21.7], [-4.55, 1.45, 23.58], [-6.4, 5.8, 24.23], [-6.1, 2.88, 23.74], [-4.56, 4.2, 24.36], [-1.52, 0.59, 6.89], [-0.0, 4.98, 6.89], [-0.0, 1.93, 6.85], [-1.52, 3.36, 6.91], [-0.0, 2.12, 8.82], [-1.53, 0.56, 8.89], [-1.52, 3.5, 8.95], [-9.1, 4.88, 9.01], [-1.52, 3.7, 11.04], [-0.01, 2.2, 11.11], [-9.1, 5.09, 11.05], [-1.52, 0.66, 11.08], [0.0, 5.28, 13.09], [-1.52, 3.76, 13.14], [-1.52, 0.84, 13.14], [0.0, 2.24, 13.19], [-1.52, 1.03, 15.19], [0.0, 5.34, 15.24], [0.0, 2.42, 15.24], [-1.52, 3.82, 15.29], [0.0, 2.61, 17.29], [-1.52, 1.09, 17.34], [-1.52, 4.0, 17.34], [0.0, 5.4, 17.39], [-1.52, 4.19, 19.39], [0.0, 2.67, 19.44], [-9.11, 5.58, 19.44], [-1.52, 1.15, 19.48], [-9.11, 5.8, 21.47], [-1.57, 4.21, 21.59], [-1.54, 1.34, 21.55], [-9.1, 2.71, 21.65], [-1.58, 1.47, 23.56], [-2.97, 5.65, 23.5], [-3.08, 2.82, 23.78], [-1.57, 4.24, 23.61], [-7.59, 0.59, 6.89], [-6.07, 4.98, 6.89], [-6.07, 1.93, 6.85], [-7.59, 3.36, 6.91], [-6.07, 2.12, 8.82], [-7.6, 0.56, 8.89], [-7.59, 3.5, 8.95], [-6.07, 4.88, 9.01], [-7.58, 3.7, 11.04], [-6.08, 2.2, 11.11], [-6.07, 5.09, 11.05], [-7.58, 0.66, 11.08], [-6.07, 5.28, 13.09], [-7.59, 3.76, 13.14], [-7.59, 0.84, 13.14], [-6.07, 2.24, 13.19], [-7.59, 1.03, 15.19], [-6.07, 5.34, 15.24], [-6.07, 2.42, 15.24], [-7.59, 3.82, 15.29], [-6.07, 2.61, 17.29], [-7.59, 1.09, 17.34], [-7.59, 4.0, 17.34], [-6.07, 5.4, 17.39], [-7.58, 4.19, 19.39], [-6.08, 2.6, 19.33], [-6.07, 5.58, 19.44], [-7.59, 1.14, 19.48], [-6.06, 5.77, 21.47], [-7.54, 4.28, 21.61], [-7.58, 1.33, 21.55], [-6.05, 2.71, 21.73], [-7.6, 1.52, 23.56], [-0.02, 5.59, 23.56], [-0.06, 2.89, 23.66], [-7.61, 4.18, 23.6], [-2.62, 4.55, 44.39], [-5.92, 4.19, 44.39], [-6.54, 5.83, 43.33], [-6.54, 2.91, 43.59], [-1.03, 4.87, 42.62], [-7.5, 3.87, 42.62], [-0.6, 2.5, 41.86], [-7.93, 0.42, 41.86], [-8.82, 4.37, 41.03], [-4.27, 4.37, 41.0], [-7.97, 2.51, 40.13], [-0.57, 0.41, 40.13], [-7.39, 4.78, 39.5], [-1.14, 3.96, 39.5], [-6.54, 2.91, 38.61], [-6.54, 5.83, 38.61], [-5.7, 4.78, 37.72], [-2.83, 3.96, 37.72], [-0.56, 5.42, 37.08], [-7.98, 3.32, 37.09], [-4.27, 4.37, 36.2], [-8.82, 4.37, 36.2], [-7.97, 5.42, 35.31], [-0.56, 3.32, 35.31], [-2.83, 4.78, 34.67], [-5.7, 3.96, 34.67], [-1.99, 2.91, 33.79], [-6.54, 2.91, 33.79], [-1.15, 4.78, 32.9], [-7.38, 3.96, 32.9], [-0.56, 2.5, 32.26], [-7.98, 0.41, 32.27], [-8.82, 4.37, 31.38], [-4.27, 4.37, 31.38], [-7.96, 2.51, 30.49], [-0.57, 0.41, 30.5], [-7.39, 4.8, 29.84], [-1.16, 3.94, 29.87], [-6.51, 2.94, 28.97], [-6.52, 5.83, 28.97], [-5.64, 4.77, 28.13], [-2.86, 3.97, 28.1], [-0.6, 5.36, 27.45], [-7.84, 3.41, 27.36], [-8.81, 1.47, 26.7], [-8.79, 4.41, 26.48], [-8.2, 5.66, 25.63], [-0.4, 3.16, 25.7], [-7.17, 1.64, 44.39], [-1.37, 1.28, 44.39], [-1.99, 2.91, 43.33], [-1.99, 5.83, 43.59], [-5.58, 1.96, 42.62], [-2.95, 0.96, 42.62], [-5.15, 5.41, 41.86], [-3.38, 3.33, 41.86], [-4.27, 1.46, 41.03], [-8.82, 1.46, 41.0], [-3.42, 5.42, 40.13], [-5.12, 3.32, 40.13], [-2.84, 1.87, 39.5], [-5.69, 1.05, 39.5], [-1.99, 5.83, 38.61], [-1.99, 2.91, 38.61], [-1.15, 1.87, 37.72], [-7.38, 1.05, 37.72], [-5.11, 2.5, 37.08], [-3.43, 0.41, 37.09], [-8.82, 1.46, 36.2], [-4.27, 1.46, 36.2], [-3.42, 2.51, 35.31], [-5.11, 0.41, 35.31], [-7.39, 1.87, 34.67], [-1.15, 1.05, 34.67], [-6.54, 5.83, 33.79], [-1.99, 5.83, 33.79], [-5.7, 1.87, 32.9], [-2.83, 1.05, 32.9], [-5.11, 5.42, 32.26], [-3.43, 3.32, 32.27], [-4.27, 1.46, 31.38], [-8.82, 1.46, 31.38], [-3.42, 5.42, 30.5], [-5.12, 3.32, 30.51], [-2.88, 1.85, 29.81], [-5.67, 1.06, 29.84], [-2.02, 5.8, 28.96], [-2.02, 2.92, 28.97], [-1.12, 1.86, 28.13], [-7.38, 1.07, 28.11], [-5.14, 2.52, 27.37], [-3.32, 0.38, 27.32], [-4.3, 4.37, 26.49], [-4.28, 1.43, 26.5], [-3.3, 2.54, 25.8], [-5.25, 0.33, 25.85]], "largest_force_eV_per_A": 0.071}, "run_times": ["structure search with the learned potential PET-MAD and D3 (204 atoms): 865 s on 16 vCPUs (AMD EPYC).", "r²SCAN+rVV10 potentials and edges of a bulk crystal in our DFT code, 2 runs (4 to 12 atoms): 5 to 7 s each on 16 vCPUs (AMD EPYC).", "HSE06 band edges of a bulk crystal in our DFT code, 2 runs (4 to 12 atoms): 5 to 9 s each on 16 vCPUs (AMD EPYC).", "r²SCAN+rVV10 relaxation of a slab in our DFT code, 3 runs (96 to 204 atoms): 78 to 1,237 s each on 16 vCPUs (Intel Xeon).", "r²SCAN+rVV10 single point of a slab in our DFT code, 3 runs (96 to 204 atoms): 45 to 357 s each on 16 vCPUs (Intel Xeon)."]}